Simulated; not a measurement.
{"material": "P6₃/mmc Ti₂AlC(0001) on P6₃/mmc WSe₂(0001)", "family": "metals on semiconductors and insulators", "design": {"substrate": "WSe2", "film": "Ti2AlC", "fit": 1}, "method": "One abrupt interface between two stoichiometric slabs in vacuum, at 0 K, with the film strained to the substrate. Indices are on the axes of each space group's standard setting. Each crystal was relaxed beforehand in r²SCAN+rVV10 in VASP. The learned potential PET-MAD ranked its faces and endings, and with D3 chose the arrangement, and but for magnetic metals and some other magnets set the film's thinning and inner displacements and each slab's far face, which DFT holds as they are. r²SCAN+rVV10 in our DFT code (PAW, 480 eV, dipole correction) relaxed up to 6 Å on each side of the interface, and the same atoms of each slab alone, for up to three pairs of endings. The values are those of the pair with the highest work of separation less the cost of its two cuts, which is the potential's less what the bare slabs gain in DFT. Band edges are those of the unstrained bulk crystals in HSE06, plus any spin–orbit shift from r²SCAN in VASP, lined up by the atoms' potentials in each slab's middle, and followed to the interface along any field there.", "check_against_measurements": {"summary": "The barriers were compared with published measurements on 249 pairs, whatever face was measured and with a pair's two barriers related by its measured gap, and were 0.45 eV off for electrons and 0.53 for holes (root mean square), with the largest misses on wide gaps. Their differences between two substrates under one metal beat predicting none, though for electrons only narrowly without the gaps of over 5 eV, but those between two metals on one substrate didn't: they were 0.44 eV off against 0.38, though 70% of those measured at 0.2 eV or more had the right sign. The works were compared with those of 62 pairs, mostly from liquid drops on ceramics or glass and then raised by 28% (the median by which the solid metals' calculated surface energies exceed their liquids' measured surface tensions), and were 0.76 J/m² too high on average, most of all on nitrides, SiC and diamond, and their differences were worse than predicting none (1.04 against 0.54 J/m²). The dipole is unchecked. Where two metals' barriers were calculated to differ by 0.65 eV or more, the measured difference was typically a third of that, so a ranking of metals is the calculation's, and may not hold in real contacts. The 25 electron barriers that were calculated at 0.6 eV or less, with 1.5 eV or more for holes, were 0.5 eV too low on average. About a fifth of the library was added after this comparison: most of its magnets, ordered alloys and semimetals, every crystal of over 24 atoms, and those with Pr, Nd or a noble gas. Eleven electron barriers with those metals, seven of them Cr's, were then 0.77 eV off, or 0.43 without Cr on BN, which was 2.2 eV too low. Three more were stopped unfinished.", "properties": {"electron barrier": {"bar": "missed, with an error in a change of substrate of 0.63 eV, against a bar of 0.40 and 1.31 for predicting no change", "least_change_taken_as_resolved": "0.65 eV"}, "hole barrier": {"bar": "missed, with an error in a change of substrate of 0.80 eV, against a bar of 0.40 and 1.71 for predicting no change", "least_change_taken_as_resolved": "0.8 eV"}}, "failed": {"a barrier's change between two metals on one substrate": "an error of 0.44 eV, against a bar of 0.40 and 0.38 for predicting no change", "work of separation": "an error in a change of 1.04 J/m², against a bar of 0.45 and 0.54 for predicting no change"}}, "known_limit": "Against measurements of liquid metals on crystals with a gap, this method's works of separation did worse than predicting no change. They are those of ideal, clean faces, and can be many times the measured ones, above all on diamond, SiC and nitrides.", "warnings": ["Nothing tests how far the two crystals would react in time, or whether this interface could be grown. Other faces, endings or oxygen contents can give very different values."], "substrate": {"formula": "WSe2", "space_group": "P6_3/mmc", "lattice_lengths_A": [3.299, 3.299, 13.083], "face": "(0001)", "cells_in_the_ending": 1, "outer_planes_before_relaxing": "Se, W at 1.7 Å", "on_the_relaxed_bare_face": "each element's outermost atom lies at a depth of 0.0 Å for Se and 1.7 Å for W", "hse06_gap_eV": 1.42, "r2scan_rvv10_gap_without_spin_orbit_coupling_eV": 1.12, "spin_orbit_coupling_included": true, "bare_ionisation_energy_eV": 5.12, "bare_electron_affinity_eV": 3.7}, "film": {"formula": "Ti2AlC", "space_group": "P6_3/mmc", "lattice_lengths_A": [3.052, 3.052, 13.682], "face": "(0001)", "cells_in_the_ending": 1, "outer_planes_before_relaxing": "Ti, C at 1.1 Å, Ti at 2.3 Å", "on_the_relaxed_bare_face": "each element's outermost atom lies at a depth of 0.0 Å for Ti, 1.2 Å for C and 4.7 Å for Al", "note": "The lattice lengths are the unstrained crystal's, and the bare levels the strained film's.", "bare_work_function_eV": 4.72}, "fit": "9 cells of Ti₂AlC(0001) on 7 of WSe₂(0001), with [2-1-10] along [5-4-10], in 66.0 Å² and 156 atoms; the film is strained by −4.7% and −4.7% in the plane and +2.4% along its normal", "values": {"electron_barrier_eV": 0.58, "hole_barrier_eV": 0.84, "work_of_separation_J_per_m2": 1.59, "shortest_distance_across_A": 2.53, "interface_dipole_eV": 0.44}, "standard_errors": {}, "definitions": {"electron_barrier_eV": "The substrate's conduction edge less the Fermi level.", "hole_barrier_eV": "The Fermi level less the substrate's valence edge.", "work_of_separation_J_per_m2": "The energy to part the interface into two relaxed slabs, with the film still strained.", "shortest_distance_across_A": "The shortest distance between an atom of the substrate and one of the film.", "interface_dipole_eV": "How far joining raises the film's levels against the substrate's, from where a common vacuum level puts them."}, "search": ["the learned potential PET-MAD, with D3's dispersion, relaxed 32 placings of 2 pairs of endings, and has a work of separation of 2.37 J/m² for this one", "WSe₂ ends, before relaxing and in one cell of its face, in Se, W at 1.7 Å", "Ti₂AlC ends, before relaxing and in one cell of its face, in Ti, C at 1.1 Å, Ti at 2.3 Å"], "other_endings": [], "bonding": "shortest distance across 2.53 Å (Ti–Se, the film's atom first); contacts within 1.17 times their covalent radii and 0.7 Å of both atoms' shortest: Ti–Se 21.2 per nm² at 2.53–3.21 Å", "structure": {"cell_A": [[-1.65, 8.572, 0.0], [-6.599, -5.715, 0.0], [0.0, 0.0, 50.4]], "symbols": "Se W Se Se W Se Se W Se Se W Se Se W Se Se W Se Se W Se Se W Se Se W Se Se W Se Se W Se Se W Se Se W Se Se W Se Se W Se Se W Se Se W Se Se W Se Se W Se Se W Se Se W Se Se W Se Se W Se Se W Se Se W Se Se W Se Se W Se Se W Se Al Ti C Ti Al Ti C Ti Al Ti C Ti Al Ti C Ti Al Ti C Ti Al Ti C Ti Al Ti C Ti Al Ti C Ti Al Ti C Ti Al Ti C Ti Al Ti C Ti Al Ti C Ti Al Ti C Ti Al Ti C Ti Al Ti C Ti Al Ti C Ti Al Ti C Ti Al Ti C Ti", "substrate_atoms": 84, "positions_from_the_learned_potential_A": [[-3.29, -1.91, 6.65], [-4.95, -0.96, 8.31], [-3.3, -1.91, 9.97], [-4.95, -0.95, 13.29], [-3.3, -1.9, 14.95], [-4.95, -0.95, 16.62], [-3.3, -1.9, 19.83], [-4.95, -0.95, 21.5], [-3.3, -1.9, 23.16], [-5.01, -0.9, 26.44], [-3.34, -1.87, 28.07], [-5.02, -0.93, 29.74], [-4.94, 0.95, 6.65], [-6.59, 1.9, 8.31], [-4.95, 0.95, 9.97], [-6.6, 1.9, 13.29], [-4.95, 0.95, 14.95], [-6.6, 1.9, 16.62], [-4.95, 0.95, 19.83], [-6.6, 1.9, 21.5], [-4.95, 0.95, 23.16], [-6.64, 1.92, 26.45], [-5.0, 1.01, 28.12], [-6.68, 1.96, 29.84], [-1.64, 0.95, 6.65], [-3.3, 1.9, 8.31], [-1.65, 0.95, 9.97], [-3.3, 1.9, 13.29], [-1.65, 0.95, 14.95], [-3.3, 1.9, 16.62], [-1.65, 0.95, 19.83], [-3.3, 1.9, 21.5], [-1.65, 0.95, 23.16], [-3.35, 1.94, 26.48], [-1.73, 0.97, 28.14], [-3.37, 1.94, 29.96], [-3.29, 3.8, 6.65], [-4.95, 4.76, 8.31], [-3.3, 3.8, 9.97], [-4.95, 4.76, 13.29], [-3.3, 3.81, 14.95], [-4.95, 4.76, 16.62], [-3.3, 3.81, 19.83], [-4.95, 4.76, 21.5], [-3.3, 3.81, 23.16], [-4.97, 4.77, 26.45], [-3.33, 3.82, 28.14], [-5.0, 4.82, 29.76], [-6.59, 3.8, 6.65], [-6.59, -3.82, 8.31], [-6.59, 3.8, 9.97], [-6.6, -3.81, 13.29], [-6.6, 3.81, 14.95], [-6.6, -3.81, 16.62], [-6.6, 3.81, 19.83], [-6.6, -3.81, 21.5], [-6.6, 3.81, 23.16], [-6.67, -3.81, 26.45], [-6.64, 3.83, 28.08], [-6.63, -3.81, 29.77], [-6.59, -1.91, 6.65], [-1.65, 4.76, 8.31], [-6.59, -1.91, 9.97], [-1.65, 4.76, 13.29], [-6.6, -1.9, 14.95], [-1.65, 4.76, 16.62], [-6.6, -1.9, 19.83], [-1.65, 4.76, 21.5], [-6.6, -1.9, 23.16], [-1.72, 4.79, 26.45], [-6.66, -1.88, 28.08], [-1.65, 4.8, 29.84], [-1.64, 6.66, 6.65], [-1.65, -0.96, 8.31], [-1.65, 6.66, 9.97], [-1.65, -0.95, 13.29], [-1.65, 6.67, 14.95], [-1.65, -0.95, 16.62], [-1.65, 6.67, 19.83], [-1.65, -0.95, 21.5], [-1.65, 6.67, 23.16], [-1.69, -0.91, 26.45], [-1.7, 6.69, 28.09], [-1.72, -0.96, 29.82], [-6.15, 3.0, 43.75], [-5.06, 1.73, 41.48], [-6.71, 1.41, 40.28], [-6.16, 3.0, 39.1], [-5.06, 1.73, 36.81], [-6.15, 3.0, 34.52], [-6.71, 1.42, 33.33], [-5.06, 1.72, 32.1], [-5.05, -2.72, 43.75], [-5.61, 4.59, 41.48], [-5.61, -4.3, 40.28], [-5.06, -2.72, 39.1], [-5.61, 4.59, 36.81], [-5.06, -2.72, 34.54], [-5.62, -4.31, 33.34], [-5.61, 4.61, 32.19], [-5.6, 0.14, 43.75], [-4.51, -1.13, 41.48], [-6.16, -1.45, 40.28], [-5.61, 0.14, 39.1], [-4.51, -1.13, 36.81], [-5.6, 0.16, 34.52], [-6.17, -1.44, 33.34], [-4.52, -1.13, 32.2], [-3.96, 4.9, 43.75], [-2.86, 3.63, 41.48], [-4.51, 3.32, 40.28], [-3.96, 4.9, 39.1], [-2.86, 3.63, 36.81], [-3.95, 4.89, 34.52], [-4.5, 3.31, 33.29], [-2.86, 3.64, 32.08], [-2.86, -0.81, 43.75], [-3.41, 6.49, 41.48], [-3.41, -2.4, 40.28], [-2.86, -0.81, 39.1], [-3.41, 6.49, 36.81], [-2.86, -0.8, 34.53], [-3.4, -2.4, 33.35], [-3.41, 6.5, 32.17], [-3.41, 2.05, 43.75], [-2.31, 0.78, 41.48], [-3.96, 0.46, 40.28], [-3.41, 2.05, 39.1], [-2.31, 0.78, 36.81], [-3.41, 2.05, 34.5], [-3.95, 0.47, 33.3], [-2.3, 0.77, 32.1], [-1.76, 6.81, 43.75], [-7.26, -0.18, 41.48], [-2.31, 5.22, 40.28], [-1.76, 6.81, 39.1], [-7.26, -0.18, 36.81], [-1.76, 6.81, 34.53], [-2.3, 5.21, 33.32], [-7.26, -0.18, 32.16], [-0.66, 1.09, 43.75], [-7.81, 2.68, 41.48], [-1.21, -0.49, 40.28], [-0.66, 1.09, 39.1], [-7.81, 2.68, 36.81], [-0.68, 1.1, 34.52], [-1.21, -0.5, 33.33], [-7.8, 2.68, 32.15], [-1.21, 3.95, 43.75], [-6.71, -3.03, 41.48], [-1.76, 2.36, 40.28], [-1.21, 3.95, 39.1], [-6.71, -3.03, 36.81], [-1.22, 3.94, 34.52], [-1.77, 2.36, 33.29], [-6.69, -3.04, 32.19]], "relaxed_positions_A": [[-3.29, -1.91, 6.65], [-4.95, -0.96, 8.31], [-3.3, -1.91, 9.97], [-4.95, -0.95, 13.29], [-3.3, -1.9, 14.95], [-4.95, -0.95, 16.62], [-3.3, -1.9, 19.83], [-4.95, -0.95, 21.5], [-3.3, -1.9, 23.16], [-4.99, -0.91, 26.38], [-3.35, -1.89, 28.02], [-4.99, -0.95, 29.73], [-4.94, 0.95, 6.65], [-6.59, 1.9, 8.31], [-4.95, 0.95, 9.97], [-6.6, 1.9, 13.29], [-4.95, 0.95, 14.95], [-6.6, 1.9, 16.62], [-4.95, 0.95, 19.83], [-6.6, 1.9, 21.5], [-4.95, 0.95, 23.16], [-6.63, 1.91, 26.4], [-4.99, 0.97, 28.09], [-6.65, 1.93, 29.84], [-1.64, 0.95, 6.65], [-3.3, 1.9, 8.31], [-1.65, 0.95, 9.97], [-3.3, 1.9, 13.29], [-1.65, 0.95, 14.95], [-3.3, 1.9, 16.62], [-1.65, 0.95, 19.83], [-3.3, 1.9, 21.5], [-1.65, 0.95, 23.16], [-3.33, 1.92, 26.45], [-1.7, 0.96, 28.11], [-3.36, 1.93, 29.93], [-3.29, 3.8, 6.65], [-4.95, 4.76, 8.31], [-3.3, 3.8, 9.97], [-4.95, 4.76, 13.29], [-3.3, 3.81, 14.95], [-4.95, 4.76, 16.62], [-3.3, 3.81, 19.83], [-4.95, 4.76, 21.5], [-3.3, 3.81, 23.16], [-4.95, 4.76, 26.38], [-3.35, 3.83, 28.11], [-4.99, 4.82, 29.76], [-6.59, 3.8, 6.65], [-6.59, -3.82, 8.31], [-6.59, 3.8, 9.97], [-6.6, -3.81, 13.29], [-6.6, 3.81, 14.95], [-6.6, -3.81, 16.62], [-6.6, 3.81, 19.83], [-6.6, -3.81, 21.5], [-6.6, 3.81, 23.16], [-6.65, -3.83, 26.41], [-6.59, 3.82, 28.04], [-6.6, -3.82, 29.77], [-6.59, -1.91, 6.65], [-1.65, 4.76, 8.31], [-6.59, -1.91, 9.97], [-1.65, 4.76, 13.29], [-6.6, -1.9, 14.95], [-1.65, 4.76, 16.62], [-6.6, -1.9, 19.83], [-1.65, 4.76, 21.5], [-6.6, -1.9, 23.16], [-1.69, 4.77, 26.43], [-6.62, -1.91, 28.04], [-1.65, 4.79, 29.83], [-1.64, 6.66, 6.65], [-1.65, -0.96, 8.31], [-1.65, 6.66, 9.97], [-1.65, -0.95, 13.29], [-1.65, 6.67, 14.95], [-1.65, -0.95, 16.62], [-1.65, 6.67, 19.83], [-1.65, -0.95, 21.5], [-1.65, 6.67, 23.16], [-1.67, -0.92, 26.42], [-1.67, 6.69, 28.06], [-1.69, -0.97, 29.82], [-6.16, 3.0, 43.81], [-5.06, 1.73, 41.54], [-6.71, 1.41, 40.35], [-6.16, 3.0, 39.16], [-5.06, 1.73, 36.87], [-6.16, 3.0, 34.56], [-6.71, 1.42, 33.35], [-5.07, 1.73, 32.13], [-5.06, -2.71, 43.81], [-5.61, 4.59, 41.54], [-5.61, -4.3, 40.35], [-5.06, -2.71, 39.16], [-5.61, 4.59, 36.87], [-5.07, -2.71, 34.58], [-5.62, -4.3, 33.37], [-5.61, 4.61, 32.2], [-5.61, 0.14, 43.81], [-4.51, -1.13, 41.54], [-6.16, -1.44, 40.35], [-5.61, 0.14, 39.16], [-4.51, -1.13, 36.87], [-5.61, 0.16, 34.56], [-6.17, -1.43, 33.37], [-4.52, -1.13, 32.21], [-3.96, 4.91, 43.81], [-2.86, 3.64, 41.54], [-4.51, 3.32, 40.35], [-3.96, 4.91, 39.16], [-2.86, 3.64, 36.87], [-3.95, 4.89, 34.56], [-4.51, 3.31, 33.33], [-2.86, 3.64, 32.1], [-2.86, -0.81, 43.81], [-3.41, 6.49, 41.54], [-3.41, -2.4, 40.35], [-2.86, -0.81, 39.16], [-3.41, 6.49, 36.87], [-2.87, -0.8, 34.57], [-3.41, -2.39, 33.38], [-3.42, 6.51, 32.19], [-3.41, 2.05, 43.81], [-2.31, 0.78, 41.54], [-3.96, 0.46, 40.35], [-3.41, 2.05, 39.16], [-2.31, 0.78, 36.87], [-3.41, 2.05, 34.53], [-3.96, 0.47, 33.34], [-2.31, 0.76, 32.12], [-1.76, 6.81, 43.81], [-7.26, -0.17, 41.54], [-2.31, 5.22, 40.35], [-1.76, 6.81, 39.16], [-7.26, -0.17, 36.87], [-1.76, 6.81, 34.56], [-2.31, 5.22, 33.35], [-7.27, -0.17, 32.18], [-0.66, 1.1, 43.81], [-7.81, 2.68, 41.54], [-1.21, -0.49, 40.35], [-0.66, 1.1, 39.16], [-7.81, 2.68, 36.87], [-0.68, 1.1, 34.55], [-1.21, -0.49, 33.35], [-7.8, 2.68, 32.18], [-1.21, 3.95, 43.81], [-6.71, -3.03, 41.54], [-1.76, 2.37, 40.35], [-1.21, 3.95, 39.16], [-6.71, -3.03, 36.87], [-1.22, 3.94, 34.55], [-1.77, 2.36, 33.32], [-6.69, -3.04, 32.19]], "largest_force_eV_per_A": 0.03}, "run_times": ["structure search with the learned potential PET-MAD and D3 (156 atoms): 148 s on 16 vCPUs (AMD EPYC).", "r²SCAN+rVV10 potentials and edges of a bulk crystal in our DFT code (6 atoms): 6 s on 16 vCPUs (AMD EPYC).", "HSE06 band edges of a bulk crystal in our DFT code (6 atoms): 15 s on 16 vCPUs (AMD EPYC).", "r²SCAN+rVV10 relaxation of a slab in our DFT code, 3 runs (72 to 156 atoms): 55 to 563 s each on 16 vCPUs (AMD EPYC, Intel Xeon).", "r²SCAN+rVV10 single point of a slab in our DFT code, 3 runs (72 to 156 atoms): 81 to 457 s each on 16 vCPUs (Intel Xeon)."]}